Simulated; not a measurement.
{"series": "Wet etching by OH⁻, with 3 further water molecules: SiF with three bridges to a siloxane cage", "what_changes": "the cage", "about": "These values are gathered from the members' own records, and the series may have further members that aren't given here. A pair of members is compared in the methods that have both. The methods disagree on it if two put it in opposite orders, each by more than any stated margin, and it's otherwise too close to tell if one is within that margin. Signs are counted likewise. A percentage is null where the mean size is within the margin. Agreement between methods doesn't show that they're right.", "quantities": [{"quantity": "the free-energy barrier at 25 °C, in kJ/mol, as the largest rise from the separate reactants, their complex or an intermediate", "methods_and_checks": ["Each cluster is a free molecule, whose name gives the bond that breaks after a dash, or as atoms 1 and 2 of its SMILES, and one step's rate isn't a film's etch rate. The functionals' values are def2-TZVPD single points by PySCF 2.15.1, in SMD water unless another continuum is named, on B3LYP-D4's structures, which a learned potential proposed, and with B3LYP-D4's vibrations. Any CCSD(T) is Psi4 1.11's DLPNO, with MP2's correction to the basis limit and ωB97M-V's solvation. The separate reactants are the cluster alone, and the etchant with its waters, each at 1 mol/L but for water, which is pure. Every method's barrier is along the path whose top is the lowest found by ωB97M-V, though it may start from a minimum beside that path, and every method's highest free energy is on that same path, which needn't be the lowest by the other methods. These calculations missed their check against measurements. ωB97M-V's barriers are 13 kJ/mol (17%) off on average for molecules in water, and order 49 of 53 clearly different pairs rightly, but its differences are about as far off as the measured ones are large. Against films' etch rates it's 27 kJ/mol (30%) off for Si, Ge and their compounds, and 44 (54%) too low for metals' oxides. It orders only 24 of 35 clear pairs of films rightly, and wrongly makes nitride faster than silica in dilute HF, and Ge slower than Si in H₂O₂.", "Water's own path also runs in such a bath, so a barrier above water's doesn't mean that this etchant slows the step."], "members": [{"member": "SiF–O at a corner of the cage Si₄O₆, whose other corners bear H", "note": "Associative.", "ωB97M-V": 38.7, "PBE0-D3(BJ)": 40.8, "r²SCAN-D4": 36.6, "LC-ωPBE-D3(BJ)": 42.6, "ωB97M-V in C-PCM": 41.2}, {"member": "SiF–O at a corner of the prism Si₆O₉, on the edge between its two triangles, whose other corners bear H", "note": "Associative.", "ωB97M-V": 46.8, "PBE0-D3(BJ)": 50.2, "r²SCAN-D4": 44.1, "LC-ωPBE-D3(BJ)": 52.6, "ωB97M-V in C-PCM": 47.5}, {"member": "SiF–O at a corner of the cube Si₈O₁₂, whose other corners bear H", "note": "Associative.", "ωB97M-V": 54.2, "PBE0-D3(BJ)": 59.2, "r²SCAN-D4": 49.4, "LC-ωPBE-D3(BJ)": 60.8, "ωB97M-V in C-PCM": 55.4}], "agreement": {"margin": 4.0, "all methods": {"on_each_member's_sign": {"agree": 3, "disagree": 0}, "on_each_pair's_order": {"agree": 3, "disagree": 0}}, "PBE0-D3(BJ) against ωB97M-V": {"on_each_member's_sign": {"agree": 3, "disagree": 0}, "on_each_pair's_order": {"agree": 3, "disagree": 0}, "mean_difference": 3.5, "mean_absolute_difference_as_percent_of_the_mean_size": 7.5, "mean_absolute_difference_in_changes_between_members_as_percent_of_their_mean_size": 18.7}, "r²SCAN-D4 against ωB97M-V": {"on_each_member's_sign": {"agree": 3, "disagree": 0}, "on_each_pair's_order": {"agree": 3, "disagree": 0}, "mean_difference": -3.2, "mean_absolute_difference_as_percent_of_the_mean_size": 6.9, "mean_absolute_difference_in_changes_between_members_as_percent_of_their_mean_size": 17.4}, "LC-ωPBE-D3(BJ) against ωB97M-V": {"on_each_member's_sign": {"agree": 3, "disagree": 0}, "on_each_pair's_order": {"agree": 3, "disagree": 0}, "mean_difference": 5.43, "mean_absolute_difference_as_percent_of_the_mean_size": 11.7, "mean_absolute_difference_in_changes_between_members_as_percent_of_their_mean_size": 17.4}, "ωB97M-V in C-PCM against ωB97M-V": {"on_each_member's_sign": {"agree": 3, "disagree": 0}, "on_each_pair's_order": {"agree": 3, "disagree": 0}, "mean_difference": 1.47, "mean_absolute_difference_as_percent_of_the_mean_size": 3.1, "mean_absolute_difference_in_changes_between_members_as_percent_of_their_mean_size": 11.6}}}, {"quantity": "the path's highest free energy above the separate reactants at 25 °C, in kJ/mol", "methods_and_checks": ["Each cluster is a free molecule, whose name gives the bond that breaks after a dash, or as atoms 1 and 2 of its SMILES, and one step's rate isn't a film's etch rate. The functionals' values are def2-TZVPD single points by PySCF 2.15.1, in SMD water unless another continuum is named, on B3LYP-D4's structures, which a learned potential proposed, and with B3LYP-D4's vibrations. Any CCSD(T) is Psi4 1.11's DLPNO, with MP2's correction to the basis limit and ωB97M-V's solvation. The separate reactants are the cluster alone, and the etchant with its waters, each at 1 mol/L but for water, which is pure. Every method's barrier is along the path whose top is the lowest found by ωB97M-V, though it may start from a minimum beside that path, and every method's highest free energy is on that same path, which needn't be the lowest by the other methods. These calculations missed their check against measurements. ωB97M-V's barriers are 13 kJ/mol (17%) off on average for molecules in water, and order 49 of 53 clearly different pairs rightly, but its differences are about as far off as the measured ones are large. Against films' etch rates it's 27 kJ/mol (30%) off for Si, Ge and their compounds, and 44 (54%) too low for metals' oxides. It orders only 24 of 35 clear pairs of films rightly, and wrongly makes nitride faster than silica in dilute HF, and Ge slower than Si in H₂O₂.", "Water's own path also runs in such a bath, so a barrier above water's doesn't mean that this etchant slows the step."], "members": [{"member": "SiF–O at a corner of the cage Si₄O₆, whose other corners bear H", "ωB97M-V": 38.7, "PBE0-D3(BJ)": 40.8, "r²SCAN-D4": 36.6, "LC-ωPBE-D3(BJ)": 42.6, "ωB97M-V in C-PCM": 41.2}, {"member": "SiF–O at a corner of the prism Si₆O₉, on the edge between its two triangles, whose other corners bear H", "ωB97M-V": 46.8, "PBE0-D3(BJ)": 50.2, "r²SCAN-D4": 44.1, "LC-ωPBE-D3(BJ)": 52.6, "ωB97M-V in C-PCM": 47.5}, {"member": "SiF–O at a corner of the cube Si₈O₁₂, whose other corners bear H", "ωB97M-V": 54.2, "PBE0-D3(BJ)": 59.2, "r²SCAN-D4": 49.4, "LC-ωPBE-D3(BJ)": 60.8, "ωB97M-V in C-PCM": 55.4}], "agreement": {"margin": 4.0, "all methods": {"on_each_member's_sign": {"agree": 3, "disagree": 0}, "on_each_pair's_order": {"agree": 3, "disagree": 0}}, "PBE0-D3(BJ) against ωB97M-V": {"on_each_member's_sign": {"agree": 3, "disagree": 0}, "on_each_pair's_order": {"agree": 3, "disagree": 0}, "mean_difference": 3.5, "mean_absolute_difference_as_percent_of_the_mean_size": 7.5, "mean_absolute_difference_in_changes_between_members_as_percent_of_their_mean_size": 18.7}, "r²SCAN-D4 against ωB97M-V": {"on_each_member's_sign": {"agree": 3, "disagree": 0}, "on_each_pair's_order": {"agree": 3, "disagree": 0}, "mean_difference": -3.2, "mean_absolute_difference_as_percent_of_the_mean_size": 6.9, "mean_absolute_difference_in_changes_between_members_as_percent_of_their_mean_size": 17.4}, "LC-ωPBE-D3(BJ) against ωB97M-V": {"on_each_member's_sign": {"agree": 3, "disagree": 0}, "on_each_pair's_order": {"agree": 3, "disagree": 0}, "mean_difference": 5.43, "mean_absolute_difference_as_percent_of_the_mean_size": 11.7, "mean_absolute_difference_in_changes_between_members_as_percent_of_their_mean_size": 17.4}, "ωB97M-V in C-PCM against ωB97M-V": {"on_each_member's_sign": {"agree": 3, "disagree": 0}, "on_each_pair's_order": {"agree": 3, "disagree": 0}, "mean_difference": 1.47, "mean_absolute_difference_as_percent_of_the_mean_size": 3.1, "mean_absolute_difference_in_changes_between_members_as_percent_of_their_mean_size": 11.6}}}]}